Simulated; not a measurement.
{"series": "The ideal strength of D0a crystals in shear on (0 0 1) along [0 1 0]", "what_changes": "the crystal", "about": "These values are gathered from the members' own records, and the series may have further members that aren't given here. A pair of members is compared in the methods that have both. The methods disagree on it if two put it in opposite orders, each by more than any stated margin, and it's otherwise too close to tell if one is within that margin. Signs are counted likewise. A percentage is null where the mean size is within the margin. Agreement between methods doesn't show that they're right.", "quantities": [{"quantity": "the peak stress, in GPa", "methods_and_checks": ["The ideal strength is the first peak of the true stress against the engineering strain, along a path that keeps the cell's periodicity and the symmetry that the load leaves. It is an upper bound for a crystal with no defects, and real ones usually fail far below it. Each functional followed its own path in VASP 6.6.1 (a patched build). On the cases calculated so far, the main method missed its check against published measurements, most of them taken from abstracts or at second hand: a crystal's lowest limit in shear differed from the stress at an indenter's first pop-in by 38% (1.9 GPa) at the median of 22 crystals, and was the higher in 12, and the order was right in 83% of the pairs whose measurements differ by over 30%."], "members": [{"member": "D0a Cu3Sn", "r2SCAN": 5.54, "PBEsol": 5.59, "RPBE": 4.22}, {"member": "D0a Ag3Sn", "r2SCAN": 2.47, "PBEsol": 2.78, "RPBE": 1.86}], "agreement": {"margin": 0.2, "all methods": {"on_each_member's_sign": {"agree": 2, "disagree": 0}, "on_each_pair's_order": {"agree": 1, "disagree": 0}}, "PBEsol against r2SCAN": {"on_each_member's_sign": {"agree": 2, "disagree": 0}, "on_each_pair's_order": {"agree": 1, "disagree": 0}, "mean_difference": 0.18, "mean_absolute_difference_as_percent_of_the_mean_size": 4.5, "mean_absolute_difference_in_changes_between_members_as_percent_of_their_mean_size": 8.5}, "RPBE against r2SCAN": {"on_each_member's_sign": {"agree": 2, "disagree": 0}, "on_each_pair's_order": {"agree": 1, "disagree": 0}, "mean_difference": -0.965, "mean_absolute_difference_as_percent_of_the_mean_size": 24.1, "mean_absolute_difference_in_changes_between_members_as_percent_of_their_mean_size": 23.1}}}, {"quantity": "the strain at the peak, in per cent", "methods_and_checks": ["The ideal strength is the first peak of the true stress against the engineering strain, along a path that keeps the cell's periodicity and the symmetry that the load leaves. It is an upper bound for a crystal with no defects, and real ones usually fail far below it. Each functional followed its own path in VASP 6.6.1 (a patched build). On the cases calculated so far, the main method missed its check against published measurements, most of them taken from abstracts or at second hand: a crystal's lowest limit in shear differed from the stress at an indenter's first pop-in by 38% (1.9 GPa) at the median of 22 crystals, and was the higher in 12, and the order was right in 83% of the pairs whose measurements differ by over 30%."], "members": [{"member": "D0a Cu3Sn", "r2SCAN": 12.8, "PBEsol": 12.2, "RPBE": 12.2}, {"member": "D0a Ag3Sn", "r2SCAN": 12.2, "PBEsol": 12.0, "RPBE": 11.5}], "agreement": {"margin": 2.0, "all methods": {"on_each_member's_sign": {"agree": 2, "disagree": 0}, "on_each_pair's_order": {"agree": 0, "disagree": 0, "too_close_to_tell": 1}}, "PBEsol against r2SCAN": {"on_each_member's_sign": {"agree": 2, "disagree": 0}, "on_each_pair's_order": {"agree": 0, "disagree": 0, "too_close_to_tell": 1}, "mean_difference": -0.4, "mean_absolute_difference_as_percent_of_the_mean_size": 3.2, "mean_absolute_difference_in_changes_between_members_as_percent_of_their_mean_size": null}, "RPBE against r2SCAN": {"on_each_member's_sign": {"agree": 2, "disagree": 0}, "on_each_pair's_order": {"agree": 0, "disagree": 0, "too_close_to_tell": 1}, "mean_difference": -0.65, "mean_absolute_difference_as_percent_of_the_mean_size": 5.2, "mean_absolute_difference_in_changes_between_members_as_percent_of_their_mean_size": null}}}]}